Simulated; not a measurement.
{"formula": "Ba3LaTc2O9", "space_group": "P6_3/mmc", "property": "magnetic ground state among collinear orders", "method": {"name": "r²SCAN", "program": "dft", "known_error": "On oxides and halides that come out as metals without a U in our tests, it told rightly whether a magnet has a net moment or is an antiferromagnet in 25 of 44, and gave moments to 32 of 38 that have no magnetic order. Its competing phases and elements may have used any of our builds. Put on one zero, their energies agreed within 0.13 meV per atom in nine of ten, but about one magnetic run in fifty ended in another state."}, "notes": ["The moments are spins alone, and a site's is that within a sphere whose radius is about 0.4 of its atom's shortest bond. That holds only a third to three quarters of a 4d or 5d ion's spin.", "A label such as O2 counts that element's sites, in the structure's order.", "Without a U, r²SCAN can turn an insulating oxide or halide with moments into a metal.", "r²SCAN can give a metal moments that are too large, or that the real one lacks, and can choose the wrong order."], "caution": "Some of these results are doubtful; see the notes after them.", "values": {"magnetic_order": "antiferromagnetic", "kind_of_order_is_decided_in_this_method": true, "net_moment_μB_per_formula_unit": 0.0, "site_moments_μB": {"Tc": [1.02, -1.02], "O2": [0.05, -0.05]}, "list_of_orders": [{"order": "the ground state's order (spins opposed in all of the Tc–Tc pairs at 2.47 Å, none at 5.98 Å and none at 6.11 Å)", "energy_meV_per_magnetic_atom": -29}, {"order": "spins opposed in all of the Tc–Tc pairs at 2.47 Å, none at 5.98 Å and all at 6.11 Å", "energy_meV_per_magnetic_atom": -23}, {"order": "spins opposed in all of the Tc–Tc pairs at 2.47 Å, 2/3 at 5.98 Å and 1/3 at 6.11 Å", "energy_meV_per_magnetic_atom": -15.4}, {"order": "spins opposed in all of the Tc–Tc pairs at 2.47 Å, 2/3 at 5.98 Å and 2/3 at 6.11 Å", "energy_meV_per_magnetic_atom": -13.1}, {"order": "parallel spins", "energy_meV_per_magnetic_atom": 0}]}, "structure": {"cell": {"a": 5.987, "c": 15.012}, "sites": [["Ba", "2b", 0, 0, 0.25], ["Ba", "4f", "1/3", "2/3", 0.1116], ["La", "2a", 0, 0, 0], ["Tc", "4f", "1/3", "2/3", 0.6675], ["O", "6h", 0.5072, 0.0144, 0.25], ["O", "12k", 0.178, 0.356, 0.5975]], "relaxed_in": "r²SCAN", "starting_structure": "a guess, made by putting other elements into another crystal's structure, and relaxing or resizing it with learned potentials"}, "ground_state": {"method": "r²SCAN", "program": "dft", "energy_above_hull_meV_per_atom": 18}, "notes_on_the_results": {"notes": ["By their coarse meshes of k-points, the list's energies can be several meV off.", "Spins are opposed in all of the Tc–Tc pairs at 2.48 Å. The spins form (001) layers 2.5 to 5.0 Å apart, two up and two down.", "This is the lowest state found from 14 collinear starts. The list's distances and energies, per Tc, are from rougher runs with fewer k-points, on the structure relaxed from parallel spins. With the two compared states relaxed and with the full k-points, this state lies 32 meV per Tc below parallel spins. The list leaves out further states, from −11.8 up.", "The Tc ions lie on a symmetry axis and, by a rough count from the net moment, may have their d level partly filled. Uniform strains that split it led to no clearly lower state, but no run started from a Jahn–Teller distortion that alternates from ion to ion. So r²SCAN could have missed a gap that needs such a distortion, or an order of the orbitals or charges.", "The ground state's Fermi level lies about 0.2 eV below a gap of about 1.0 eV, with 2 holes between them for every 30 atoms."]}}